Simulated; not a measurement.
{"series": "Adsorption of the compounds MCl4 on a free monolayer of WSe₂", "what_changes": "the central atom M", "about": "These values are gathered from the members' own records, and the series may have further members that aren't given here. A pair of members is compared in the methods that have both. The methods disagree on it if two put it in opposite orders, each by more than any stated margin, and it's otherwise too close to tell if one is within that margin. Signs are counted likewise. A percentage is null where the mean size is within the margin. Agreement between methods doesn't show that they're right.", "quantities": [{"quantity": "adsorption energy, in eV", "methods_and_checks": ["Plane-wave PAW DFT, with one adsorbate in a periodic slab's cell. A learned potential proposed the poses, r²SCAN+rVV10 relaxed the best, and the other functionals took its lowest structure, which they relaxed again on metals and left as it was elsewhere, so another form may be lower in them. Each value is for the lowest structure found in which the adsorbate stays whole, counted from the clean slab and the free adsorbate, and is negative for binding. A member that reacted in every start, or in effect in its lowest structure, is missing. Reactions weren't searched for and no barrier was calculated, so a member with no remark on a lower product may be only metastable too. Members can also differ in their cell, as each one's coverage shows, and unlike surfaces in their slab's thickness and in how fully they're ended."], "members": [{"member": "SiCl4", "note": "0.7 per nm²; no bond to the surface; its class is unchecked against measurements", "r²SCAN+rVV10": -0.38, "rev-vdW-DF2": -0.35, "RPBE-D3": -0.46, "HSE06-D3": -0.67, "ωB97M-V": -0.48}, {"member": "TiCl4", "note": "0.7 per nm²; no bond to the surface; its class is unchecked against measurements", "r²SCAN+rVV10": -0.42, "rev-vdW-DF2": -0.39, "RPBE-D3": -0.52, "HSE06-D3": -0.77, "ωB97M-V": -0.51}, {"member": "ZrCl4", "note": "0.7 per nm²; no bond to the surface; its class is unchecked against measurements", "r²SCAN+rVV10": -0.46, "rev-vdW-DF2": -0.41, "RPBE-D3": -0.54, "HSE06-D3": -0.85, "ωB97M-V": -0.57}, {"member": "HfCl4", "note": "0.7 per nm²; no bond to the surface; its class is unchecked against measurements", "r²SCAN+rVV10": -0.45, "rev-vdW-DF2": -0.41, "RPBE-D3": -0.54, "HSE06-D3": -0.83, "ωB97M-V": -0.56}], "agreement": {"margin": 0.05, "all methods": {"on_each_member's_sign": {"agree": 4, "disagree": 0}, "on_each_pair's_order": {"agree": 2, "disagree": 0, "too_close_to_tell": 4}}, "rev-vdW-DF2 against r²SCAN+rVV10": {"on_each_member's_sign": {"agree": 4, "disagree": 0}, "on_each_pair's_order": {"agree": 2, "disagree": 0, "too_close_to_tell": 4}, "mean_difference": 0.0375, "mean_absolute_difference_as_percent_of_the_mean_size": 8.8, "mean_absolute_difference_in_changes_between_members_as_percent_of_their_mean_size": null}, "RPBE-D3 against r²SCAN+rVV10": {"on_each_member's_sign": {"agree": 4, "disagree": 0}, "on_each_pair's_order": {"agree": 2, "disagree": 0, "too_close_to_tell": 4}, "mean_difference": -0.0875, "mean_absolute_difference_as_percent_of_the_mean_size": 20.5, "mean_absolute_difference_in_changes_between_members_as_percent_of_their_mean_size": null}, "HSE06-D3 against r²SCAN+rVV10": {"on_each_member's_sign": {"agree": 4, "disagree": 0}, "on_each_pair's_order": {"agree": 2, "disagree": 0, "too_close_to_tell": 4}, "mean_difference": -0.352, "mean_absolute_difference_as_percent_of_the_mean_size": 82.5, "mean_absolute_difference_in_changes_between_members_as_percent_of_their_mean_size": null}, "ωB97M-V against r²SCAN+rVV10": {"on_each_member's_sign": {"agree": 4, "disagree": 0}, "on_each_pair's_order": {"agree": 2, "disagree": 0, "too_close_to_tell": 4}, "mean_difference": -0.102, "mean_absolute_difference_as_percent_of_the_mean_size": 24.0, "mean_absolute_difference_in_changes_between_members_as_percent_of_their_mean_size": null}}}]}